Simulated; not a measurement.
{"subject": "Segregation of Cl to the Σ7 (321)[-111] symmetric tilt boundary of Rh (fcc)", "series": ["Guests at the Σ7 (321)[-111] symmetric tilt boundary of Rh (fcc), in which the guest changes", "Cl at the grain boundaries of Rh (fcc), in which the boundary changes", "Cl at the Σ7 (321)[-111] symmetric tilt boundary of fcc metals, in which the host changes"], "method": "Plane-wave PAW r²SCAN, at a cutoff of 450 eV, with no spin–orbit coupling, zero-point energy or entropy. The periodic cell has 144 sites and one guest for every 0.81 nm² of the boundary, 8.5 Å from its images. Its size is fixed, and its second boundary, whose atoms are held, is 12.4 Å away. The learned potential PET-MAD proposed forms at the boundary from 62 starts. r²SCAN relaxed 8 of those forms, mostly the likeliest to be lowest. The perfect crystal, in a cell of 108 sites, was searched likewise. The starts had the guest both on sites and in holes, and an atom that it replaces goes to the perfect crystal. A guest beside a vacancy wasn't tried, and a large one may lie lower there. Relaxations ran to 0.015 eV/Å, looser than the program's default, on 5 k-points with a Gaussian smearing of 0.25 eV. Each energy is a single point on 29 k-points, at a smearing of 0.15 eV, with a search for lower electronic states, extrapolated to no smearing. In those the program solves a few k-points and interpolates to the rest, which isn't its default, and the search's trials take a coarser mesh. The other cells' meshes are about as dense. The other methods are such single points on r²SCAN's lowest structures, scaled to their own volume of Rh: PBEsol (390 eV, lengths × 0.9943) and RPBE (390 eV, lengths × 1.0142). Neighbours are an element's atoms up to 1.25 times as far as its nearest. A segregation energy is a form's energy less that of the guest's lowest form in the perfect crystal, so a negative one means that the boundary binds it. Whether the guest would dissolve or precipitate isn't tested.", "known_errors": "In our tests on 14 cases in metals, twice the area moved the lowest segregation energy by 0.04 eV on average (6% of the mean size, and at most 0.20 eV), and the change in the work of separation by 0.05 eV on average (5% of the mean size, and at most 0.39 eV). Harder searches on other potentials found a form over 0.05 eV lower, in the bulk or at the boundary, in none of 40 random cases, and on the faces in 1 of 40.", "lab_check": "This sort missed its lab check, of segregation energies in metals. Differences between guests' enthalpies in one metal were off by 0.43 eV, or 139% of their measured size. The median of three of our higher-energy boundaries stood for a polycrystal. Ours is the lowest site's energy at 0 K, while a measurement is made hot, and averages over many sites.", "clean_boundary": {"method": "r²SCAN", "crystal": "fcc", "sigma": 7, "disorientation_deg": 38.21, "energy_J_m2": 1.349, "excess_volume_A": 0.25, "work_of_separation_J_m2": 4.01, "roomiest_hole_radius_A": 2.13, "roomiest_hole_radius_in_the_bulk_A": 1.9, "repeat_in_coincidence_cells": 1, "found_by": "A search of 1,778 trials on interatomic potentials, ranked by the learned PET-MAD, varied the grains' slide, the boundary's number of atoms and its repeat, at the crystal's composition. r²SCAN relaxed the lowest candidates, and this is the lowest of those that ended soundly, or the simplest that ties with it."}, "in_the_perfect_crystal": [{"form": "in place of Rh", "r²SCAN": {"site_without_the_guest": {"neighbours": "12 Rh at a mean 2.69 Å", "Voronoi_volume_A3": 13.7}, "guest_off_that_site_A": 0.48, "guest_to_neighbours_A": {"Rh": [2.37, 2.37, 2.41, 2.74, 2.74, 2.78, 2.78, 2.82, 2.82]}, "guest_Voronoi_volume_A3": 14.3, "largest_move_of_the_host_A": 0.08, "guest_Bader_charge_e": -0.4}}], "at_the_boundary": [{"form": "in place of Rh, 0.8 Å from the plane (the roomiest site)", "such_places_per_nm2": 7.4, "r²SCAN": {"site_without_the_guest": {"neighbours": "10 Rh at a mean 2.68 Å", "Voronoi_volume_A3": 14.9}, "guest_off_that_site_A": 0.56, "guest_to_neighbours_A": {"Rh": [2.35, 2.4, 2.4, 2.48, 2.64]}, "guest_Voronoi_volume_A3": 15.4, "largest_move_of_the_host_A": 0.14, "guest_Bader_charge_e": -0.41, "segregation_energy_eV": -1.62}}, {"form": "in place of Rh, 0.5 Å from the plane", "such_places_per_nm2": 7.4, "r²SCAN": {"site_without_the_guest": {"neighbours": "9 Rh at a mean 2.58 Å", "Voronoi_volume_A3": 14.0}, "guest_off_that_site_A": 0.44, "guest_to_neighbours_A": {"Rh": [2.32, 2.37, 2.45, 2.47, 2.58, 2.83, 2.85]}, "guest_Voronoi_volume_A3": 14.6, "largest_move_of_the_host_A": 0.17, "guest_Bader_charge_e": -0.44, "segregation_energy_eV": -1.33}}, {"form": "in place of Rh, 1.0 Å from the plane", "such_places_per_nm2": 7.4, "r²SCAN": {"site_without_the_guest": {"neighbours": "11 Rh at a mean 2.69 Å", "Voronoi_volume_A3": 14.5}, "guest_off_that_site_A": 0.65, "guest_to_neighbours_A": {"Rh": [2.38, 2.41, 2.42, 2.45, 2.85, 2.85]}, "guest_Voronoi_volume_A3": 15.6, "largest_move_of_the_host_A": 0.23, "guest_Bader_charge_e": -0.43, "segregation_energy_eV": -1.3}}, {"form": "in place of Rh, 1.8 Å from the plane", "such_places_per_nm2": 7.4, "r²SCAN": {"site_without_the_guest": {"neighbours": "11 Rh at a mean 2.67 Å", "Voronoi_volume_A3": 14.2}, "guest_off_that_site_A": 0.66, "guest_to_neighbours_A": {"Rh": [2.37, 2.37, 2.41, 2.44, 2.77, 2.92]}, "guest_Voronoi_volume_A3": 15.1, "largest_move_of_the_host_A": 0.09, "guest_Bader_charge_e": -0.41, "segregation_energy_eV": -0.92}}, {"form": "in place of Rh, 1.5 Å from the plane", "such_places_per_nm2": 7.4, "r²SCAN": {"site_without_the_guest": {"neighbours": "12 Rh at a mean 2.74 Å", "Voronoi_volume_A3": 14.5}, "guest_off_that_site_A": 0.64, "guest_to_neighbours_A": {"Rh": [2.33, 2.35, 2.42, 2.52, 2.82]}, "guest_Voronoi_volume_A3": 15.3, "largest_move_of_the_host_A": 0.15, "guest_Bader_charge_e": -0.39, "segregation_energy_eV": -0.87}}, {"form": "in place of Rh, 3.4 Å from the plane", "such_places_per_nm2": 7.4, "r²SCAN": {"site_without_the_guest": {"neighbours": "12 Rh at a mean 2.70 Å", "Voronoi_volume_A3": 13.9}, "guest_off_that_site_A": 0.56, "guest_to_neighbours_A": {"Rh": [2.39, 2.4, 2.46, 2.59, 2.69, 2.84, 2.9, 2.97, 2.98]}, "guest_Voronoi_volume_A3": 14.7, "largest_move_of_the_host_A": 0.18, "guest_Bader_charge_e": -0.41, "segregation_energy_eV": -0.35}}, {"form": "in place of Rh, 3.0 Å from the plane (the tightest site)", "such_places_per_nm2": 7.4, "r²SCAN": {"site_without_the_guest": {"neighbours": "12 Rh at a mean 2.67 Å", "Voronoi_volume_A3": 13.5}, "guest_off_that_site_A": 0.5, "guest_to_neighbours_A": {"Rh": [2.35, 2.37, 2.46, 2.47, 2.69, 2.76, 2.9, 2.91, 2.91]}, "guest_Voronoi_volume_A3": 14.0, "largest_move_of_the_host_A": 0.13, "guest_Bader_charge_e": -0.41, "segregation_energy_eV": -0.04}}], "lowest_form": {"segregation_energy_eV": {"r²SCAN": -1.62, "PBEsol": -1.63, "RPBE": -1.46}, "agreement": "The methods agree on the sign. In r²SCAN, PBEsol and RPBE the boundary binds the guest. They span 0.17 eV, or 10% of the largest."}, "cohesion": {"method": "The cell is parted at the weakest cut that was found for the clean boundary (others may be as weak) by 13 Å of vacuum, with a dipole correction, and relaxed. The change in the work of separation is the guest's energy on the faces less that in its lowest form at the boundary (Rice and Wang's measure), so a positive one strengthens it and a negative one embrittles it. This is ideal brittle parting, with no plasticity, and it matters only as far as the guest gathers there. r²SCAN relaxed 7 of the potential's forms on the faces.", "lab_check": "This sort passed its lab check, of the sign of a guest's effect on cohesion in metals. Most of those measurements are loose, and the size of the change is unchecked.", "doubts": ["Some of these results are doubtful; see the notes after them."], "with_the_guest_in_its_lowest_form_on_or_just_under_either_face": {"form": "1.2 Å beyond the outermost plane of a face, with one Rh site left empty 2.3 Å away", "r²SCAN": {"site_without_the_guest": {"neighbours": "6 Rh at a mean 2.62 Å"}, "guest_off_that_site_A": 2.31, "guest_to_neighbours_A": {"Rh": [2.34, 2.37]}, "largest_move_of_the_host_A": 0.08, "guest_Bader_charge_e": -0.46, "change_in_work_function_eV": 0.31, "segregation_energy_eV": -5.22}, "change_in_work_of_separation_eV_per_guest": {"r²SCAN": -3.61, "PBEsol": -3.49, "RPBE": -3.58}, "at_this_coverage": {"r²SCAN": {"J_m2": -0.71, "percent_of_the_clean_work": -17.8}}, "agreement": "The methods agree on the sign. In r²SCAN, PBEsol and RPBE it lowers the work of separation of the boundary. They span 0.12 eV, or 3% of the largest."}, "with_the_guest_left_where_that_cut_finds_it": {"form": "1.2 Å beyond the outermost plane of a face, with one Rh site left empty 1.9 Å away", "r²SCAN": {"site_without_the_guest": {"neighbours": "8 Rh at a mean 2.65 Å"}, "guest_off_that_site_A": 1.91, "guest_to_neighbours_A": {"Rh": [2.37, 2.4]}, "largest_move_of_the_host_A": 0.4, "guest_Bader_charge_e": -0.49, "change_in_work_function_eV": 0.32, "segregation_energy_eV": -4.41}, "change_in_work_of_separation_eV_per_guest": {"r²SCAN": -2.8, "PBEsol": -2.56, "RPBE": -2.8}, "at_this_coverage": {"r²SCAN": {"J_m2": -0.55, "percent_of_the_clean_work": -13.8}}, "agreement": "The methods agree on the sign. In r²SCAN, PBEsol and RPBE it lowers the work of this parting, which isn't the easiest. They span 0.24 eV, or 9% of the largest."}, "notes_on_the_results": {"doubts": ["In r²SCAN, on the faces, the cell without the guest is magnetic, which may be an artefact."]}}, "structure": {"about": "The lowest form at the boundary, relaxed in r²SCAN, in Å, from the guest outwards. The boundary is normal to z.", "cell": [[8.777, -4.105, 0.0], [2.194, 8.21, 0.0], [0.0, 0.0, 24.875]], "atoms": "Cl 0.00 0.00 0.00; Rh -0.66 -1.14 1.95; Rh -1.58 1.81 -0.05; Rh 0.59 -2.33 -0.09; Rh 1.56 1.71 0.90; Rh -1.70 0.03 -2.02; Rh -0.65 1.51 2.44; Rh 0.52 -1.43 -2.53; Rh 2.73 -1.07 -0.96; Rh -2.96 0.19 1.33; Rh 0.52 1.23 -2.97; Rh 0.52 3.09 -0.96; Rh 1.54 0.02 2.91; Rh -1.66 -2.57 -1.46; Rh 2.73 1.52 -1.47; Rh -2.77 -2.32 0.99; Rh 1.57 -2.62 2.36; Rh 3.64 0.18 1.32; Rh -1.67 2.69 -2.50; Rh -3.88 -1.07 -0.92; Rh -0.76 -3.96 1.29; Rh -3.85 1.52 -1.42; Rh 2.68 -0.25 -3.48; Rh -0.65 -0.27 4.44; Rh -2.83 3.01 1.83; Rh 0.50 -4.07 -1.99; Rh 3.80 -2.31 0.99; Rh 1.55 2.66 3.40; Rh -1.69 -1.71 -4.00; Rh -1.83 4.28 -0.41; Rh -2.86 -1.44 3.42; Rh 2.57 -3.96 -0.39; Rh -0.64 -2.91 3.88; Rh -1.71 0.93 -4.52; Rh 2.71 -2.88 -2.95; Rh -2.85 1.20 3.89; Rh -0.65 4.11 2.88; Rh 0.49 -0.53 -5.02; Rh -3.89 -0.25 -3.48; Rh 0.50 3.86 -3.50; Rh 3.74 -1.44 3.40; Rh 4.95 1.78 -0.07; Rh 4.88 0.04 -1.99; Rh 2.69 2.39 -3.99; Rh 1.54 -1.74 4.91; Rh -0.65 2.37 4.92; Rh 3.75 1.20 3.87; Rh 0.49 -3.18 -4.53; Rh 1.55 0.91 5.44; Rh 1.52 -5.23 1.81; Rh 0.50 2.11 -5.51; Rh -3.89 2.39 -3.99; Rh 3.71 -4.10 2.87; Rh -1.68 5.33 -2.96; Rh 1.54 -4.38 4.39; Rh -1.71 3.57 -5.02; Rh 2.69 -2.00 -5.50; Rh -2.84 3.83 4.39; Rh -2.85 -0.55 5.94; Rh 2.71 -5.51 -2.50; Rh 2.68 0.62 -6.04; Rh -2.82 5.59 2.36; Rh 4.88 0.93 -4.52; Rh -0.64 -2.03 6.42; Rh -1.70 -0.85 -6.52; Rh -2.84 -3.20 5.43; Rh -0.65 0.61 6.96; Rh -3.89 -2.00 -5.50; Rh 3.74 -0.55 5.93; Rh 1.54 3.55 5.93; Rh -1.71 -3.48 -6.04; Rh -3.90 0.62 -6.04; Rh -5.04 -1.74 4.90; Rh 3.73 -3.20 5.43; Rh -2.84 2.09 6.42; Rh 2.70 -4.64 -5.01; Rh 0.49 -2.31 -7.03; Rh -1.71 1.80 -7.03; Rh 0.49 0.33 -7.55; Rh 1.56 -0.87 7.44; Rh 3.75 2.08 6.41; Rh 2.69 3.26 -6.51; Rh 1.54 -3.50 6.95; Rh -0.64 3.24 7.44; Rh -3.90 3.26 -6.52; Rh 1.56 1.78 7.94; Rh 2.68 -1.13 -8.05; Rh 0.48 2.97 -8.04; Rh 4.88 1.80 -7.02; Rh -2.83 -2.32 7.94; Rh 2.68 -3.77 -7.54; Rh -2.84 4.71 6.94; Rh -1.71 4.44 -7.54; Rh -2.83 0.32 8.46; Rh -5.03 -0.87 7.43; Rh -3.91 -1.13 -8.05; Rh -0.64 -1.14 8.96; Rh 3.75 -2.33 7.93; Rh 2.66 1.50 -8.58; Rh -1.73 -2.61 -8.58; Rh -1.73 0.03 -9.04; Rh 3.75 0.32 8.46; Rh -0.64 -3.79 8.45; Rh -3.92 1.50 -8.58; Rh -0.65 1.49 9.50; Rh 0.48 -1.42 -9.56; Rh -2.83 2.96 8.96; Rh 0.47 -4.08 -9.04; Rh 1.55 -2.62 9.49; Rh 1.55 0.02 9.95; Rh -1.71 2.69 -9.56; Rh 0.44 1.20 -10.08; Rh 4.86 0.03 -9.03; Rh 1.56 -5.25 8.96; Rh -0.64 4.13 9.95; Rh 2.63 -2.90 -10.08; Rh 1.57 2.68 10.48; Rh 2.66 -0.32 -10.60; Rh -2.82 -1.42 10.47; Rh 3.76 -1.42 10.47; Rh 0.46 3.78 -10.60; Rh -3.93 -0.32 -10.60; Rh -1.62 -1.57 -11.13; Rh 2.67 -5.52 -9.56; Rh -2.84 5.60 9.49; Rh -0.66 -2.90 10.99; Rh 3.74 -4.09 9.95; Rh -2.86 1.20 10.99; Rh -1.76 5.31 -10.08; Rh -0.64 -0.32 11.52; Rh -1.80 0.92 -11.46; Rh 3.73 1.20 10.99; Rh 2.77 2.54 -11.13; Rh 0.39 -3.19 -11.46; Rh -3.81 2.54 -11.13; Rh 1.67 -1.57 12.05; Rh -0.52 2.54 12.05; Rh 1.56 -4.43 11.52; Rh 4.78 0.92 -11.46; Rh -2.83 3.78 11.52; Rh 1.49 0.92 12.37; Rh -2.90 -3.19 12.37; Rh -4.91 -1.57 12.05; Rh 3.68 -3.19 12.37"}, "run_times": ["relaxations with the learned potential PET-MAD, which propose the guest's sites, 3 runs (108 to 144 atoms): 111 to 348 s each on 16 vCPUs (AMD EPYC).", "r²SCAN relaxation, 14 runs (108 to 145 atoms): 100 to 616 s each on 8 vCPUs (AMD EPYC, Intel Xeon).", "r²SCAN single point, with a search for lower electronic states, in the DFT code, 9 runs (108 to 145 atoms): 33 to 129 s each on one H200.", "r²SCAN single point, with a search for lower electronic states, in the DFT code (108 atoms): 35 s on one H100.", "PBEsol stresses of the perfect crystal, for its lattice, in the DFT code (1 atoms): 6 s on 16 vCPUs (AMD EPYC).", "PBEsol single point, with a search for lower electronic states, in the DFT code, 7 runs (108 to 144 atoms): 20 to 42 s each on one H200.", "RPBE stresses of the perfect crystal, for its lattice, in the DFT code (1 atoms): 5 s on 16 vCPUs (AMD EPYC).", "RPBE single point, with a search for lower electronic states, in the DFT code (108 atoms): 22 s on one H100.", "RPBE single point, with a search for lower electronic states, in the DFT code, 6 runs (108 to 144 atoms): 19 to 45 s each on one H200.", "r²SCAN single point, with a search for lower electronic states, in the DFT code, 8 runs (144 atoms): 839 to 1,580 s each on 16 vCPUs (AMD EPYC, Intel Xeon).", "r²SCAN relaxation (144 atoms): 1,046 s on 16 vCPUs (AMD EPYC).", "r²SCAN relaxation, 12 runs (144 to 145 atoms): 19 to 45 s each on one H200."]}